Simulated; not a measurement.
{"model": "It's a periodic stack at 0 K, which starts as one domain with abrupt, coherent interfaces, though the search may move their outermost anions. One slab of the electrode joins the film's top to the next image's bottom, which shorts the capacitor. The cell's area is 79.2 Å², each plane has 6 of the film's cations, and the electrodes are strained onto it. The alloy is one ordered arrangement, with the same composition in every layer, so its gap can differ from a random alloy's. Unless a change is named, the film starts stoichiometric, with each face ending in half of a plane of O, one for each outermost cation. Polarisation is counted from the cubic fluorite's, with every O kept between its two planes of cations.", "method": "Plane-wave PAW DFT in VASP 6.6.1 at 520 eV, with 2 irreducible k-points, Gaussian smearing of 0.15 eV and no spin. For each face the learned potential PET-MAD proposed structures, from a basin-hopping search of the registry and the outermost atoms' places, at one orientation of the electrode. Where it found several low ones, they were ranked by three DFT steps each, in a film of 6 cation planes whose middle was held as in the bulk. The whole stack's atoms and its third cell vector were then relaxed in r²SCAN+rVV10, with PET-MAD proposing the steps. Every other method is a single point on that structure. In that relaxed stack PET-MAD tried 24 places for the atom. PET-MAD can miss a charged form or a better site, so a last start was copied from the ion that DFT found in another of our calculations. After three DFT steps the potential's best starts, and then that one, had 1.07 eV, 1.11 eV and 0.00 eV over the one that was relaxed in r²SCAN+rVV10, as a neutral cell. The defect repeats every 79 Å² (1.3×10¹⁴ cm⁻²), with its nearest image 5.2 Å away. A defect can trade electrons with the electrodes, and a charged one is then a sheet of charge, which can cost more than a dilute one would. The H comes from H₂ at 0 K, with no zero-point energy or correction of the molecule's binding. Where atoms took each other's sites, the defect is given where it ended. The bands' shifts are those of the electrostatic potential at the cations. A barrier is the distance from the Fermi level to the film's band edge, extrapolated to its outermost cations along the straight line of the electrostatic potential at its middle's atoms, whose slope is the field. In a polar (001) fluorite that line is fitted with a tail from each face, which falls to 31% a plane, so its field is the one that the middle would have without the faces' distortions. r²SCAN+rVV10's edges are those of a crystal that repeats the film's middle, on a Γ-centred mesh and without spin–orbit coupling. A layer's offset is null where it lacks a fifth or more of the bulk's anions.", "known_errors": "These energies have no measured values to be checked against. Faces of nearly the same energy can have very different barriers, and the search can miss a lower one. Between HfO₂, Hf₀.₅Zr₀.₅O₂ and ZrO₂ on one electrode, beyond the usual shift between those films, 30% of the barriers differed by over 0.25 eV (14% of their mean), and the worst by 2.5 eV, which can reverse the change on switching. So such a difference may come from the face that was found, and not from the film or electrode.", "numerical_checks": "The relaxation took 3 DFT points, and left a largest force of 0.025 eV/Å. A single point with spin ended with no moment over 0.05 µB.", "doubts": ["Some of these results are doubtful; see the notes after them."], "the_film's_bulk": {"lattice": "stress-free", "atoms_in_its_cell": 12, "that_cell's_r²SCAN+rVV10_edges_A": [5.245, 5.035, 5.057], "angles_deg": [90.0, 90.0, 90.0], "gaps_eV": {"r²SCAN+rVV10": 4.59, "PBEsol": 4.03, "LDA": 3.97, "RPBE": 4.14, "TASK": 5.33, "HSE06": 5.75}, "the_polar_phase's_r²SCAN+rVV10_polarisation_across_the_film_uC_per_cm2": 54.7, "its_PBEsol_optical_permittivity": 5.22}, "the_electrodes": {"crystal": "bcc Mo", "face": "Mo(110)", "r²SCAN+rVV10_bulk_a_b_c_A": [3.14, 3.14, 3.14], "principal_strains_to_fit_the_film_percent": [2.6, 0.7], "atomic_planes": 5, "atoms_in_its_first_plane": {"Mo": 11}}, "without_the_defect": {"outcome": "It stays polar, with 98% of the bulk's polarisation across its middle.", "r²SCAN+rVV10_barriers_at_the_bottom_and_top_eV": {"for_electrons": [1.57, 1.49], "for_holes": [3.03, 3.11]}, "r²SCAN+rVV10_upward_field_MV_per_cm": -0.4}, "r²SCAN+rVV10_surroundings": {"the_moved_or_added_atom": {"height_above_the_bottom_cation_plane_A": 12.48, "its_nearest_atoms_A": "Hf 2.06; Zr 2.07; O 2.38; O 2.41; O 2.45; Hf 2.48; O 2.58; O 2.59", "Bader_charge_e": -0.59}, "electrons_that_the_electrode's_own_atoms_gain_at_the_bottom_and_top_by_Bader": [-0.07, -0.2], "cation_planes_from_the_bottom": {"height_A": [0.0, 2.5, 5.04, 7.56, 10.08, 12.6, 15.15, 17.67], "cations'_offset_above_their_layer's_anions_A": [null, 0.29, 0.3, 0.31, 0.31, 0.26, 0.21, null], "that_offset_in_the_bulk_A": [0.29, 0.29, 0.29, 0.29, 0.29, 0.29, 0.29, 0.29], "states_at_the_Fermi_level_per_eV_and_cation": [0.094, 0.005, 0.00027, 2.2e-05, 4.3e-05, 0.00049, 0.007, 0.16], "cations'_mean_Bader_charge_e": [2.46, 2.67, 2.67, 2.67, 2.67, 2.65, 2.66, 2.31], "that_offset_without_the_defect_A": [null, 0.27, 0.28, 0.28, 0.29, 0.29, 0.28, null], "the_defect's_shift_of_the_bands_against_the_Fermi_level_eV": [0.06, 0.13, 0.2, 0.24, 0.26, 0.23, 0.25, 0.11]}}, "r²SCAN+rVV10_structure": {"formula": "O96Hf24Zr24Mo55H1", "cell_A": [[5.245, 0.0, 0.0], [0.005, 15.105, 0.0], [1.518, 2.398, 31.733]], "only_these_atoms_are_printed": "those within 4.5 Å of the defect", "atoms_x_y_z_A": "O 4.60 10.97 8.24; O 3.92 8.61 8.89; O 1.26 9.06 8.90; Zr 2.50 12.65 9.98; Hf 5.07 9.99 10.17; O 0.66 11.79 10.55; O 3.24 10.89 10.65; O 4.03 13.66 11.23; O 1.40 14.08 11.26; O 4.02 8.58 11.44; O 1.39 9.04 11.48; Hf 0.25 12.75 12.39; H 4.75 10.84 12.48; Hf 0.22 7.62 12.69; Zr 2.90 9.95 12.74; O 1.88 11.69 13.03; O 4.01 13.53 13.74; O 1.34 14.02 13.78; O 4.01 8.49 13.98; O 1.30 8.99 14.06; O 3.66 10.89 14.63; Zr 2.54 12.59 14.91; Hf 5.10 9.74 15.42; O 1.12 11.38 15.78"}, "notes_on_the_results": {"doubts": ["Atoms near the defect ended up to 1.4 Å from their sites, so the energy includes their moving, and it may be spread over several sites."]}, "run_times": ["r²SCAN+rVV10 relaxation of the film's bulk crystal in VASP (12 atoms): 974 s on 32 vCPUs (AMD EPYC).", "r²SCAN+rVV10, PBEsol, LDA, RPBE, TASK band edges of the film's bulk crystal in VASP (12 atoms): 110 s on 32 vCPUs (AMD EPYC).", "HSE06 band edges of the film's bulk crystal in VASP (12 atoms): 2,856 s on 32 vCPUs (AMD EPYC).", "r²SCAN+rVV10 Berry phases and PBEsol optical permittivity of the film's bulk crystal in VASP (12 atoms): 1,084 s on 32 vCPUs (AMD EPYC).", "r²SCAN+rVV10 relaxation of an electrode's bulk crystal in VASP (2 atoms): 164 s on 16 vCPUs (AMD EPYC).", "r²SCAN+rVV10 relaxation and single points of a molecule in VASP (2 atoms): 117 s on 16 vCPUs (AMD EPYC).", "search for an interface's structure with the learned potential PET-MAD, 2 runs (127 atoms): 973 to 1,125 s each on 32 vCPUs (AMD EPYC).", "first relaxation of a capacitor with the learned potential PET-MAD, 8 runs (163 to 199 atoms): 22 to 30 s each on 8 vCPUs (AMD EPYC).", "r²SCAN+rVV10 relaxation of a capacitor in VASP, with steps from PET-MAD, 11 runs (163 to 200 atoms): 1,377 to 5,478 s each on 32 vCPUs (AMD EPYC, Intel Xeon).", "search for a defect's site with the learned potential PET-MAD (199 atoms): 185 s on 32 vCPUs (Intel Xeon).", "r²SCAN+rVV10 single point of a capacitor in VASP, with Bader charges by critic2, 2 runs (199 to 200 atoms): 1,629 to 2,092 s each on 32 vCPUs (Intel Xeon).", "PBEsol, LDA, RPBE single points of a capacitor in VASP, 2 runs (199 to 200 atoms): 2,089 to 2,786 s each on 32 vCPUs (AMD EPYC).", "PBEsol single point of a capacitor in VASP, 2 runs (199 to 200 atoms): 1,332 to 1,999 s each on 32 vCPUs (AMD EPYC).", "r²SCAN+rVV10 single point of a capacitor with spin in VASP, 2 runs (199 to 200 atoms): 4,303 to 4,545 s each on 32 vCPUs (AMD EPYC).", "TASK single point of a capacitor in VASP (199 atoms): 3,344 s on 32 vCPUs (AMD EPYC).", "r²SCAN+rVV10 band edges and Berry phase of a crystal that repeats the film's middle in VASP (12 atoms): 83 s on 32 vCPUs (AMD EPYC)."]}